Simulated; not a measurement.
{"formula": "CaAg4P2", "space_group": "R-3m", "property": "orbital make-up of the electronic states", "method": {"name": "r²SCAN, with Löwdin's projections of the states", "program": "our DFT code", "known_error": "In our tests on 61 crystals, our DFT code and VASP agreed within 0.05 eV on a centre and 1 point on a share nine times in ten, but another choice of orbitals often changes a share by 10 to 60% of itself, and typically moves a centre by 0.1 eV, or by 0.3 for an early metal's d and 0.7 for a metal's p."}, "notes": ["Our DFT code projects the states on free atoms' orbitals, made orthogonal by Löwdin's method, and our own script averages over energy, so counts and shares are approximate.", "A shell's centre is the mean energy of the middle 80% of its filled states, over all its element's atoms, and its marks are the means around their 10% and 90% points. Its count includes its share of the bonds, so a formally empty shell has one too.", "Energies are from the Fermi level, and states are counted down to −12 eV, or −17 for P 3p. A shell may have gaps between its marks, so its centre is a mean and needn't be a level. Weight in a distant band can pull a mark far out, and the centre too.", "Densities of states are of both spins, and are converged to about 5%, except beside narrow peaks and in dips. Those at the Fermi level are averaged over about 0.1 eV, so beside a steep edge they take in its tail.", "The rest of the states lies in shells that aren't named, such as most elements' outer s, or in no orbital, as between the atoms. Most metals' empty p shells aren't projected on, so their neighbours' counts and shares take in part of that weight.", "The empty d shell of Ca is projected on for the shares, and not for the counts.", "The d shell of Ca is wide enough to take in part of the neighbours' states, so its weight at the Fermi level can be too high."], "caution": "The crystal's structure or ground state is in some doubt; see the notes after the results.", "values": {"filled_shells": {"Ag 4d": {"electrons_per_atom": 9.9, "centre_eV": -5.2, "lower_mark_eV": -6.4, "upper_mark_eV": -3.7}, "P 3p": {"electrons_per_atom": 4.4, "centre_eV": -3.26, "lower_mark_eV": -6.4, "upper_mark_eV": -1.1}}, "states_at_the_fermi_level_per_eV_per_atom": 0.074, "mean_states_per_eV_per_atom_in_ranges_from_the_fermi_level": {"−1.5 to 0 eV": 0.26, "−0.3 to 0 eV": 0.057, "0 to 0.3 eV": 0.078, "0 to 1.5 eV": 0.22}, "shares_at_the_fermi_level_percent": {"P 3p": 41, "Ca 3d": 19, "Ag 4d": 12, "the rest": 29}, "states_at_the_fermi_level_per_eV_per_atom_of_its_element": {"Ca 3d": 0.096, "Ag 4d": 0.015, "P 3p": 0.11}}, "structure": {"cell": {"a": 4.437, "c": 23.173}, "sites": [["Ca", "3a", 0, 0, 0], ["Ag", "6c", 0, 0, 0.1457], ["Ag", "6c", 0, 0, 0.4227], ["P", "6c", 0, 0, 0.2591]], "relaxed_in": "r²SCAN", "starting_structure": "a guess, made by putting other elements into a structure that a learned potential had relaxed, and scaling its cell"}, "ground_state": {"method": "r²SCAN", "program": "our DFT code", "energy_above_hull_meV_per_atom": 98, "magnetic_order": "none"}, "notes_on_the_results": {"notes": ["Within 1.5 eV of the Fermi level the density of states, per eV and atom and averaged over about 0.1 eV, is highest (0.70) at the lower end of that range. Within 1.5 eV of the Fermi level it is lowest (0.054) at −0.20 eV.", "The remaining notes are on the crystal's structure and ground state.", "The crystal's relaxation moved far from the starting structure.", "Another structure of this formula, one built by analogy with a form of CaCu₄P₂, in space group P4_2/mnm, lies 30 meV per atom below the crystal."]}, "run_times": {"this_property": ["Our DFT code, r²SCAN single point with density of states, 2 runs (7 atoms, 9×9×9 k-mesh, 17×17×17 k-mesh for the density of states): 15 to 23 s each on 16 vCPUs.", "Of these, the runs added for the analysis of the shells (methods run: r²SCAN) used 4.0 vCPU-minutes.", "Of these, the runs added for the analysis of the Fermi level (methods run: r²SCAN) used 6.1 vCPU-minutes.", "A calculation may also rest on runs that weren't added for it."]}}